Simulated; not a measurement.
{"title": "H dissolved in Cu, between its sites and at its vacancies", "series": ["H in elemental metals, at vacancies", "H in elemental metals, between the sites", "Light impurities in Cu, at vacancies", "Light impurities in Cu, between the sites"], "method": "Plane-wave PAW DFT in VASP 6.6.1, in a neutral periodic cell of the ideal crystal, of fixed size, with no spin–orbit coupling. The supercells have no spin, though PBEsol tested the guest's main structures for a moment. The learned potentials PET-MAD-S 1.6 and PET-OMat-S 1.0 proposed structures and shaped the optimiser's steps, and give none of the values. r²SCAN relaxed them with quicker settings: a coarse 2×2×2 k-mesh, a smearing of 0.2 eV, a cutoff of 400 eV, and softer PAW datasets, some with fewer semicore shells. Those also gave the guest's force constants, by central differences with the host held still. Its final energies are single points at 500 eV, with the recommended or harder datasets, on a 6×6×6 mesh in the coarse mesh's density (Harris's energy), extrapolated from a smearing of 0.1 eV to none. For those each structure was given any symmetry that it had within 0.1 Å, and stretched to those datasets' lattice, which was relaxed at 800 eV. r²SCAN+rVV10, PBEsol and RPBE gave single points at those structures on the coarse mesh, stretched to each one's own lattice (for r²SCAN+rVV10 only to first order, by the pressure), and take r²SCAN's correction for the mesh and its force constants. Each relaxed its own gases and elements.", "search": "Each potential relaxed the guest from starts all over the crystal and within 2.8 Å of each vacancy, and shook the lowest forms. r²SCAN screened the unlike low ones by single points, and relaxed the likeliest. A lower form can be missed, and the guest meets no other defect or guest. Twenty random cases were searched again, harder and from another seed but with the same potentials. They gave no lower interstitial, and one trap that was 0.04 eV lower. ", "definitions": "A solution energy is that of putting one guest atom in the crystal, in the lowest form found, and is positive where that costs energy. It's static unless it has the zero-point energies, of the guest and the gas alone. At a vacancy the guest may take the empty site or lie beside it, and the removed atom joins the host. A binding energy is that gained when an interstitial guest meets a vacancy that is already there. A solubility is the guests per host atom in equilibrium with 1 bar of each named gas, for an ideal gas and guests that don't meet. Above about −2 it only says how far the guest's activity must fall for the solution to be dilute, and any compound that the guest forms with the host would cap it. Values at a temperature count the guest's own harmonic vibrations and its equivalent places, but not the host's vibrations, expansion, melting or changes of phase, which can be worth a decade or two. A relaxation volume is the defect's swelling of the crystal at a fixed shape: the rise in the cell's pressure times its volume, over the bulk modulus for an even scaling of the perfect crystal. A free crystal's can differ much where the crystal is anisotropic or its atoms shift under pressure, and a small one even in sign. The strain energy is roughly what the even swelling would release, and hasn't been taken off.", "known_errors": "The main method was set against measurements of hydrogen in metals: 12 heats of solution were off by 24% on average (0.11 eV, at worst 0.29, and 4 too high), and their changes between hosts by 29%, with the right sign in 52 of the 53 large ones; 4 solubilities were off by 0.6 decades on average (at worst 0.8, and 1 too high); 6 vacancies' binding or dissociation energies were off by 10% on average (0.07 eV, at worst 0.13, and 4 too high), and their changes between hosts by 17%, with the right sign in 13 of the 13 large ones. That met our marks for the heats of solution, solubilities and vacancies' binding or dissociation energies. Any other quantity here is unchecked. In tests, a still finer mesh moved solution and binding energies by up to 0.07 eV (6%) in eight cases, harder datasets at 600 eV by up to 0.04 eV (1%) in six, and a self-consistent density moved five solution energies by up to 0.03 eV (1%). Seventeen metals' vacancies were within 3% of a second program's. The fine mesh's own correction can be 0.6 eV (20 to 60%), so the other methods, which borrow it, aren't wholly independent. The cell's size wasn't tested. Relaxation volumes come from the coarse mesh, and were up to 12% off for five interstitials, and probably about 20% for copper's vacancy, though one doubtful test gave 50%.", "host": {"name": "Cu", "structure": "face-centred cubic", "space_group": "Fm-3m (225)", "r²SCAN lattice constants, Å": [3.574, 3.574, 3.574], "r²SCAN bulk modulus, under a uniform stretch with no relaxation, GPa": 162, "supercell": "108 sites, about 11 Å or more from their images"}, "forms": {"as an interstitial": {"solution energy, eV": {"from H₂ gas": {"static": {"r²SCAN": 0.45, "r²SCAN+rVV10": 0.43, "PBEsol": 0.29, "RPBE": 0.59}, "with zero-point energies": {"r²SCAN": 0.45, "r²SCAN+rVV10": 0.43, "PBEsol": 0.3, "RPBE": 0.6}}}, "agreement": "r²SCAN, r²SCAN+rVV10, PBEsol and RPBE put the static solution energy from H₂ gas from 0.29 to 0.59 eV, a spread of 67% of r²SCAN's value.", "log₁₀ of the solubility in this form": {"under H₂": {"100 °C": {"r²SCAN": -8.9, "r²SCAN+rVV10": -8.6, "PBEsol": -6.8, "RPBE": -10.9}, "400 °C": {"r²SCAN": -6.4, "r²SCAN+rVV10": -6.2, "PBEsol": -5.2, "RPBE": -7.5}, "800 °C": {"r²SCAN": -5.2, "r²SCAN+rVV10": -5.1, "PBEsol": -4.5, "RPBE": -5.9}}}, "r²SCAN's lowest form": {"form": "The guest lies 1.79 Å from the nearest site, which is one of Cu.", "guest's nearest atoms' distances, Å": {"Cu": [1.83, 1.83, 1.83, 1.83, 1.83, 1.83]}, "guest's Bader charge, e": -0.28, "guest's Bader volume, Å³": 3.1, "quanta of the guest's vibrations, meV": [96, 96, 96], "relaxation volume, Å³": 2.9, "strain energy of the fixed cell, eV": 0.0, "atoms around the guest (x y z from it, Å)": "Cu 0.00 -1.83 0.00; Cu -1.83 0.00 0.00; Cu 0.00 0.00 -1.83; Cu 0.00 0.00 1.83; Cu 1.83 0.00 0.00; Cu 0.00 1.83 0.00; Cu -1.80 -1.80 -1.80; Cu -1.80 -1.80 1.80; Cu 1.80 -1.80 -1.80; Cu 1.80 -1.80 1.80; Cu -1.80 1.80 -1.80; Cu -1.80 1.80 1.80; Cu 1.80 1.80 -1.80; Cu 1.80 1.80 1.80"}}, "at a vacancy": {"lone vacancy's formation energy, eV": {"r²SCAN": 1.16, "r²SCAN+rVV10": 1.26, "PBEsol": 1.25, "RPBE": 0.95}, "solution energy, with the making of the vacancy, eV": {"from H₂ gas": {"static": {"r²SCAN": 1.31, "r²SCAN+rVV10": 1.38, "PBEsol": 1.26, "RPBE": 1.31}, "with zero-point energies": {"r²SCAN": 1.32, "r²SCAN+rVV10": 1.39, "PBEsol": 1.27, "RPBE": 1.32}}}, "binding energy, eV": {"static": {"r²SCAN": 0.29, "r²SCAN+rVV10": 0.3, "PBEsol": 0.27, "RPBE": 0.23}, "with zero-point energies": {"r²SCAN": 0.29, "r²SCAN+rVV10": 0.3, "PBEsol": 0.27, "RPBE": 0.23}}, "agreement": "r²SCAN, r²SCAN+rVV10, PBEsol and RPBE put the static binding energy from 0.23 to 0.30 eV, a spread of 24% of r²SCAN's value.", "log₁₀ of the vacancies per host atom that would trap half of the guests": {"100 °C": {"r²SCAN": -4.7, "r²SCAN+rVV10": -4.9, "PBEsol": -4.4, "RPBE": -3.9}, "400 °C": {"r²SCAN": -2.9, "r²SCAN+rVV10": -3.1, "PBEsol": -2.8, "RPBE": -2.5}, "800 °C": {"r²SCAN": -2.1, "r²SCAN+rVV10": -2.2, "PBEsol": -2.1, "RPBE": -1.9}}, "log₁₀ of the solubility in this form, with vacancies in equilibrium": {"under H₂": {"100 °C": {"r²SCAN": -19.8, "r²SCAN+rVV10": -20.7, "PBEsol": -19.2, "RPBE": -19.8}, "400 °C": {"r²SCAN": -12.1, "r²SCAN+rVV10": -12.6, "PBEsol": -11.8, "RPBE": -12.1}, "800 °C": {"r²SCAN": -8.5, "r²SCAN+rVV10": -8.8, "PBEsol": -8.3, "RPBE": -8.5}}}, "in r²SCAN": {"form": "The guest lies 1.69 Å from the nearest site, which is one of Cu. Site with no atom of its own within 0.7 Å: Cu (1.7 Å from the guest).", "guest's nearest atoms' distances, Å": {"Cu": [1.8, 1.8, 1.8, 1.8, 1.88]}, "guest's Bader charge, e": -0.27, "guest's Bader volume, Å³": 4.0, "quanta of the guest's vibrations, meV": [74, 108, 108], "relaxation volume, Å³": -1.2, "strain energy of the fixed cell, eV": 0.0, "atoms around the guest (x y z from it, Å)": "Cu 1.80 0.00 0.05; Cu -1.80 0.00 0.05; Cu 0.00 1.80 0.05; Cu 0.00 -1.80 0.05; Cu 0.00 0.00 1.88; Cu 1.80 1.80 -1.71; Cu -1.80 1.80 -1.71; Cu 1.80 -1.80 -1.71; Cu -1.80 -1.80 -1.71; Cu 1.80 1.80 1.88; Cu -1.80 1.80 1.88; Cu 1.80 -1.80 1.88; Cu -1.80 -1.80 1.88"}}}, "run_times": ["a perfect crystal, relaxed in r²SCAN in VASP, 3 runs (1 atoms): 43 to 139 s each on 32 vCPUs (AMD EPYC).", "a perfect crystal, relaxed in PBEsol in VASP, 2 runs (1 atoms): 47 to 59 s each on 32 vCPUs (AMD EPYC).", "a perfect crystal, relaxed in RPBE in VASP, 2 runs (1 atoms): 54 to 70 s each on 32 vCPUs (AMD EPYC, Intel Xeon).", "a perfect crystal, relaxed in r²SCAN+rVV10 in VASP, 2 runs (1 atoms): 77 to 83 s each on 32 vCPUs (Intel Xeon).", "a reference gas, relaxed in r²SCAN in VASP, with its vibrations (2 atoms): 197 s on 16 vCPUs (AMD EPYC).", "a reference gas, relaxed in PBEsol in VASP, with its vibrations (2 atoms): 195 s on 16 vCPUs (AMD EPYC).", "a reference gas, relaxed in RPBE in VASP, with its vibrations (2 atoms): 90 s on 16 vCPUs (AMD EPYC).", "a reference gas, relaxed in r²SCAN+rVV10 in VASP, with its vibrations (2 atoms): 550 s on 16 vCPUs (AMD EPYC).", "single points in r²SCAN and r²SCAN+rVV10 in VASP, with Bader charges by critic2, and r²SCAN's levels on the fine mesh, 5 runs (107 to 109 atoms): 1,511 to 3,933 s each on 32 vCPUs (AMD EPYC).", "a PBEsol single point in VASP, on the coarse mesh, 5 runs (107 to 109 atoms): 503 to 960 s each on 16 vCPUs (AMD EPYC).", "a RPBE single point in VASP, on the coarse mesh, 5 runs (107 to 109 atoms): 669 to 965 s each on 16 vCPUs (AMD EPYC, Intel Xeon).", "a search for forms and paths with the learned potential PET-MAD-S 1.6, which only proposes structures (109 atoms): 632 s on 8 vCPUs (AMD EPYC).", "a search for forms and paths with the learned potential PET-OMat-S 1.0, which only proposes structures (109 atoms): 361 s on 8 vCPUs (AMD EPYC).", "the choice of the next runs, with any further paths from the learned potential PET-MAD-S 1.6, 3 runs: 2 to 7 s each on 4 vCPUs (AMD EPYC).", "a r²SCAN single point in VASP, to screen a proposed structure, 7 runs (108 to 109 atoms): 599 to 937 s each on 16 vCPUs (AMD EPYC).", "a r²SCAN relaxation in VASP, with the guest's force constants, 4 runs (108 to 109 atoms): 1,917 to 3,025 s each on 32 vCPUs (AMD EPYC, Intel Xeon).", "a r²SCAN search for a saddle in VASP, with the guest's force constants and a descent to its ends (109 atoms): 3,379 s on 32 vCPUs (AMD EPYC).", "PBEsol single points in VASP, with and without spin, 3 runs (108 to 109 atoms): 1,599 to 1,970 s each on 16 vCPUs (AMD EPYC).", "a search for single sites' forms with the learned potential PET-MAD-S 1.6, which only proposes structures (107 atoms): 219 s on 4 vCPUs (AMD EPYC).", "a search for single sites' forms with the learned potential PET-OMat-S 1.0, which only proposes structures (107 atoms): 109 s on 4 vCPUs (AMD EPYC).", "a r²SCAN relaxation in VASP (107 atoms): 879 s on 32 vCPUs (AMD EPYC).", "a search for the guest's forms at a vacancy with the learned potential PET-MAD-S 1.6, which only proposes structures (108 atoms): 278 s on 8 vCPUs (AMD EPYC).", "a search for the guest's forms at a vacancy with the learned potential PET-OMat-S 1.0, which only proposes structures (108 atoms): 142 s on 8 vCPUs (AMD EPYC)."]}